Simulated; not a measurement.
{"material": "P6₃/mcm Zr₅Al₃C(10-10) on R-3m AgScO₂(0001)", "family": "metals on semiconductors and insulators", "design": {"substrate": "AgScO2", "film": "Zr5Al3C", "fit": 1}, "method": "One abrupt interface between two stoichiometric slabs in vacuum, at 0 K, with the film strained to the substrate. Indices are on the axes of each space group's standard setting. Each crystal was relaxed beforehand in r²SCAN+rVV10 in VASP. The learned potential PET-MAD ranked its faces and endings, and with D3 chose the arrangement, and but for magnetic metals and some other magnets set the film's thinning and inner displacements and each slab's far face, which DFT holds as they are. r²SCAN+rVV10 in our DFT code (PAW, 480 eV, dipole correction) relaxed up to 6 Å on each side of the interface, and the same atoms of each slab alone, for up to three pairs of endings. The values are those of the pair with the highest work of separation less the cost of its two cuts, which is the potential's less what the bare slabs gain in DFT. Band edges are those of the unstrained bulk crystals in HSE06, plus any spin–orbit shift from r²SCAN in VASP, lined up by the atoms' potentials in each slab's middle, and followed to the interface along any field there.", "check_against_measurements": {"summary": "The barriers were compared with published measurements on 249 pairs, whatever face was measured and with a pair's two barriers related by its measured gap, and were 0.45 eV off for electrons and 0.53 for holes (root mean square), with the largest misses on wide gaps. Their differences between two substrates under one metal beat predicting none, though for electrons only narrowly without the gaps of over 5 eV, but those between two metals on one substrate didn't: they were 0.44 eV off against 0.38, though 70% of those measured at 0.2 eV or more had the right sign. The works were compared with those of 62 pairs, mostly from liquid drops on ceramics or glass and then raised by 28% (the median by which the solid metals' calculated surface energies exceed their liquids' measured surface tensions), and were 0.76 J/m² too high on average, most of all on nitrides, SiC and diamond, and their differences were worse than predicting none (1.04 against 0.54 J/m²). The dipole is unchecked. Where two metals' barriers were calculated to differ by 0.65 eV or more, the measured difference was typically a third of that, so a ranking of metals is the calculation's, and may not hold in real contacts. The 25 electron barriers that were calculated at 0.6 eV or less, with 1.5 eV or more for holes, were 0.5 eV too low on average. About a fifth of the library was added after this comparison: most of its magnets, ordered alloys and semimetals, every crystal of over 24 atoms, and those with Pr, Nd or a noble gas. Eleven electron barriers with those metals, seven of them Cr's, were then 0.77 eV off, or 0.43 without Cr on BN, which was 2.2 eV too low. Three more were stopped unfinished.", "properties": {"electron barrier": {"bar": "missed, with an error in a change of substrate of 0.63 eV, against a bar of 0.40 and 1.31 for predicting no change", "least_change_taken_as_resolved": "0.65 eV"}, "hole barrier": {"bar": "missed, with an error in a change of substrate of 0.80 eV, against a bar of 0.40 and 1.71 for predicting no change", "least_change_taken_as_resolved": "0.8 eV"}}, "failed": {"a barrier's change between two metals on one substrate": "an error of 0.44 eV, against a bar of 0.40 and 0.38 for predicting no change", "work of separation": "an error in a change of 1.04 J/m², against a bar of 0.45 and 0.54 for predicting no change"}}, "known_limit": "Against measurements of liquid metals on crystals with a gap, this method's works of separation did worse than predicting no change. They are those of ideal, clean faces, and can be many times the measured ones, above all on diamond, SiC and nitrides. Our DFT code often warns that a k-mesh, which is shifted off Γ, lacks the crystal's symmetry. For 107 bulk crystals with that warning, the HSE06 gaps were within 0.1 eV of VASP's. Its effect on the slabs is untested.", "warnings": ["Nothing tests how far the two crystals would react in time, or whether this interface could be grown. Other faces, endings or oxygen contents can give very different values."], "caution": "Some of these results are doubtful; see the notes after them.", "substrate": {"formula": "AgScO2", "space_group": "R-3m", "lattice_lengths_A": [3.199, 3.199, 18.572], "face": "(0001)", "cells_in_the_ending": 2, "outer_planes_before_relaxing": "Ag, O₂ at 2.1 Å", "on_the_relaxed_bare_face": "each element's outermost atom lies at a depth of 0.0 Å for Ag, 1.4 Å for O and 2.4 Å for Sc", "hse06_gap_eV": 3.52, "r2scan_rvv10_gap_without_spin_orbit_coupling_eV": 2.52, "spin_orbit_coupling_included": true, "bare_ionisation_energy_eV": 4.56, "bare_electron_affinity_eV": 1.04}, "film": {"formula": "Zr5Al3C", "space_group": "P6_3/mcm", "lattice_lengths_A": [8.297, 8.297, 5.617], "face": "(10-10)", "cells_in_the_ending": 1, "outer_planes_before_relaxing": "Al₂, Zr₂ at 0.5 Å, Zr₂ at 1.3 Å, Zr₂Al₂C₂ at 2.9 Å", "on_the_relaxed_bare_face": "each element's outermost atom lies at a depth of 0.0 Å for Al, 0.5 Å for Zr and 3.0 Å for C", "note": "The lattice lengths are the unstrained crystal's, and the bare levels the strained film's.", "bare_work_function_eV": 4.53}, "fit": "2 cells of Zr₅Al₃C(10-10) on 10 of AgScO₂(0001), with [0001] along [1-100], in 88.6 Å² and 192 atoms; the film is strained by −1.3% and −3.6% in the plane and +1.7% along its normal", "values": {"electron_barrier_eV": 0.88, "hole_barrier_eV": 2.64, "work_of_separation_J_per_m2": 3.18, "shortest_distance_across_A": 1.8, "interface_dipole_eV": 2.61}, "standard_errors": {"electron_barrier_eV": 0.09, "hole_barrier_eV": 0.09, "interface_dipole_eV": 0.09}, "definitions": {"electron_barrier_eV": "The substrate's conduction edge less the Fermi level.", "hole_barrier_eV": "The Fermi level less the substrate's valence edge.", "work_of_separation_J_per_m2": "The energy to part the interface into two relaxed slabs, with the film still strained.", "shortest_distance_across_A": "The shortest distance between an atom of the substrate and one of the film.", "interface_dipole_eV": "How far joining raises the film's levels against the substrate's, from where a common vacuum level puts them.", "standard_errors": "Rough allowances for tied endings, a field in a slab, charge in r²SCAN's bands or a semimetal's gap on the k-mesh. They aren't statistical, and leave out the method's own error."}, "search": ["the learned potential PET-MAD, with D3's dispersion, relaxed 32 placings, and has a work of separation of 3.33 J/m² for this one", "AgScO₂(0001) is made neutral by a partly filled outer plane, and ends, before relaxing and in 2 cells of its face, in Ag, O₂ at 2.1 Å", "Zr₅Al₃C ends, before relaxing and in one cell of its face, in Al₂, Zr₂ at 0.5 Å, Zr₂ at 1.3 Å, Zr₂Al₂C₂ at 2.9 Å"], "other_endings": [], "bonding": "shortest distance across 1.80 Å (Al–O, the film's atom first); contacts within 1.17 times their covalent radii and 0.7 Å of both atoms' shortest: Al–O 1.1 per nm² at 1.80 Å, Zr–O 3.4 per nm² at 1.98–2.09 Å, Al–Ag 6.8 per nm² at 2.48–3.03 Å, Zr–Ag 11.3 per nm² at 2.76–3.31 Å", "structure": {"cell_A": [[-4.799, -2.771, 0.0], [7.998, -13.854, 0.0], [0.0, 0.0, 46.08]], "symbols": "Ag O O Sc Sc O O Ag Ag O O Sc Sc O O Ag Ag O O Sc Sc O O Ag Ag O O Sc Sc O O Ag Ag O O Sc Sc O O Ag Ag O O Sc Sc O O Ag Ag O O Sc Sc O O Ag Ag O O Sc Sc O O Ag Ag O O Sc Sc O O Ag Ag O O Sc Sc O O Ag Ag O O Sc Sc O O Ag Ag O O Sc Sc O O Ag Ag O O Sc Sc O O Ag Ag O O Sc Sc O O Ag Ag O O Sc Sc O O Ag Al Al Zr Zr Zr Zr Zr Zr Al Al C C Zr Zr Zr Zr Al Al Al Al Zr Zr Zr Zr Zr Zr Al Al C C Zr Zr Zr Zr Al Al Al Al Zr Zr Zr Zr Zr Zr Al Al C C Zr Zr Zr Zr Al Al Al Al Zr Zr Zr Zr Zr Zr Al Al C C Zr Zr Zr Zr Al Al", "substrate_atoms": 120, "positions_from_the_learned_potential_A": [[1.7, -11.94, 7.02], [3.19, -11.08, 8.5], [0.01, -11.07, 8.42], [4.78, -10.16, 9.43], [1.62, -10.14, 9.55], [1.57, -12.02, 10.52], [3.22, -9.22, 10.51], [3.2, -9.24, 12.57], [1.6, -12.01, 12.57], [3.2, -9.24, 14.64], [1.6, -12.01, 14.64], [4.8, -8.31, 15.67], [3.2, -11.08, 15.67], [1.6, -10.16, 16.7], [4.8, -10.16, 16.7], [4.8, -10.16, 18.76], [1.6, -10.16, 18.76], [4.82, -10.2, 20.83], [1.63, -10.17, 20.81], [1.6, -12.0, 21.86], [3.21, -9.21, 21.86], [3.19, -11.08, 22.81], [0.01, -11.06, 22.83], [3.49, -11.16, 24.99], [0.1, -9.17, 7.02], [1.59, -8.31, 8.5], [-1.59, -8.3, 8.42], [3.18, -7.39, 9.43], [0.02, -7.37, 9.55], [-0.03, -9.25, 10.52], [1.62, -6.45, 10.51], [1.6, -6.47, 12.57], [0.0, -9.24, 12.57], [1.6, -6.47, 14.64], [-0.0, -9.24, 14.64], [3.2, -5.54, 15.67], [1.6, -8.31, 15.67], [0.0, -7.39, 16.7], [3.2, -7.39, 16.7], [3.2, -7.39, 18.76], [0.0, -7.39, 18.76], [3.17, -7.36, 20.84], [-0.04, -7.41, 20.83], [0.04, -9.29, 21.76], [1.56, -6.53, 21.85], [1.57, -8.34, 22.82], [-1.58, -8.31, 23.07], [1.13, -9.65, 24.64], [-1.5, -6.4, 7.02], [-0.01, -5.54, 8.5], [-3.19, -5.53, 8.42], [1.58, -4.62, 9.43], [-1.58, -4.6, 9.55], [-1.63, -6.48, 10.52], [0.02, -3.68, 10.51], [0.0, -3.69, 12.57], [-1.6, -6.47, 12.57], [-0.0, -3.69, 14.64], [-1.6, -6.47, 14.64], [1.6, -2.77, 15.67], [0.0, -5.54, 15.67], [-1.6, -4.62, 16.7], [1.6, -4.62, 16.7], [1.6, -4.62, 18.76], [-1.6, -4.62, 18.76], [1.65, -4.67, 20.82], [-1.64, -4.59, 20.79], [-1.6, -6.45, 21.78], [0.03, -3.73, 21.71], [-0.04, -5.51, 22.72], [1.57, -2.76, 22.7], [0.49, -5.0, 24.75], [-3.1, -3.63, 7.02], [-1.61, -2.77, 8.5], [3.21, -16.61, 8.42], [-0.02, -1.85, 9.43], [4.82, -15.68, 9.55], [-3.23, -3.71, 10.52], [6.42, -14.76, 10.51], [-1.6, -0.92, 12.57], [-3.2, -3.69, 12.57], [-1.6, -0.92, 14.64], [-3.2, -3.69, 14.64], [0.0, -0.0, 15.67], [-1.6, -2.77, 15.67], [-3.2, -1.85, 16.7], [0.0, -1.85, 16.7], [0.0, -1.85, 18.76], [-3.2, -1.85, 18.76], [-0.1, -1.78, 20.84], [4.75, -15.65, 20.93], [-3.22, -3.73, 21.73], [6.34, -14.8, 21.87], [-1.59, -2.84, 22.9], [-0.0, -0.09, 23.07], [-2.87, -5.37, 24.82], [3.3, -14.71, 7.02], [4.79, -13.85, 8.5], [1.61, -13.84, 8.42], [6.38, -12.93, 9.43], [3.22, -12.91, 9.55], [3.17, -14.79, 10.52], [4.82, -11.99, 10.51], [4.8, -12.01, 12.57], [3.2, -14.78, 12.57], [4.8, -12.01, 14.64], [3.2, -14.78, 14.64], [6.4, -11.08, 15.67], [4.8, -13.85, 15.67], [3.2, -12.93, 16.7], [6.4, -12.93, 16.7], [6.4, -12.93, 18.76], [3.2, -12.93, 18.76], [6.41, -12.97, 20.96], [3.28, -13.02, 20.9], [3.13, -14.73, 21.98], [4.79, -11.92, 21.9], [4.78, -13.96, 23.35], [1.59, -13.82, 22.92], [1.51, -13.16, 25.12], [5.48, -12.01, 39.05], [-3.37, -2.2, 39.06], [3.06, -10.55, 38.54], [0.66, -11.96, 38.56], [3.4, -13.91, 37.68], [6.74, -14.15, 37.68], [5.35, -11.76, 36.11], [-3.22, -2.44, 36.1], [-0.1, -2.3, 36.12], [2.23, -11.9, 36.13], [5.06, -14.03, 36.08], [2.66, -15.41, 36.08], [6.73, -14.14, 34.47], [3.4, -13.91, 34.47], [-0.94, -3.64, 33.69], [-3.34, -5.02, 33.69], [-3.34, -2.23, 33.2], [5.47, -11.97, 33.19], [-0.53, -1.58, 31.74], [2.65, -12.62, 31.74], [5.06, -14.03, 31.24], [2.66, -15.41, 31.25], [-2.58, -3.45, 30.46], [4.7, -10.72, 30.52], [-0.55, -1.28, 28.82], [2.7, -12.9, 28.89], [5.7, -12.81, 28.83], [4.35, -15.25, 28.66], [-0.87, -3.55, 28.87], [-3.28, -4.97, 28.87], [4.67, -10.66, 27.42], [-2.45, -3.55, 27.28], [4.84, -14.04, 25.38], [0.05, -0.51, 24.99], [2.39, -15.17, 26.7], [-1.62, -2.9, 24.68], [1.48, -5.09, 39.05], [0.63, -9.13, 39.06], [-0.93, -3.62, 38.54], [-3.34, -5.03, 38.56], [-0.6, -6.98, 37.68], [2.74, -7.22, 37.68], [1.35, -4.83, 36.11], [0.78, -9.37, 36.1], [3.9, -9.23, 36.12], [-1.77, -4.97, 36.13], [1.06, -7.1, 36.08], [-1.34, -8.49, 36.08], [2.73, -7.21, 34.47], [-0.6, -6.99, 34.47], [3.06, -10.56, 33.69], [0.66, -11.95, 33.69], [0.66, -9.15, 33.2], [1.47, -5.04, 33.19], [3.47, -8.51, 31.74], [-1.35, -5.69, 31.74], [1.06, -7.1, 31.24], [-1.34, -8.49, 31.25], [1.35, -10.46, 30.5], [0.78, -3.72, 30.47], [3.3, -8.34, 28.87], [-1.15, -5.84, 29.02], [2.0, -5.73, 28.73], [0.14, -8.49, 28.75], [3.01, -10.61, 28.9], [0.63, -11.98, 28.92], [0.78, -3.66, 27.25], [1.43, -10.58, 27.28], [1.32, -7.41, 26.42], [-1.46, -8.42, 25.04], [-1.07, -5.97, 26.38], [3.84, -8.5, 25.67]], "relaxed_positions_A": [[1.7, -11.94, 7.02], [3.19, -11.08, 8.5], [0.01, -11.07, 8.42], [4.78, -10.16, 9.43], [1.62, -10.14, 9.55], [1.57, -12.02, 10.52], [3.22, -9.22, 10.51], [3.2, -9.24, 12.57], [1.6, -12.01, 12.57], [3.2, -9.24, 14.64], [1.6, -12.01, 14.64], [4.8, -8.31, 15.67], [3.2, -11.08, 15.67], [1.6, -10.16, 16.7], [4.8, -10.16, 16.7], [4.8, -10.16, 18.76], [1.6, -10.16, 18.76], [4.81, -10.2, 20.82], [1.62, -10.15, 20.8], [1.61, -12.0, 21.82], [3.22, -9.21, 21.88], [3.19, -11.08, 22.8], [0.03, -11.08, 22.8], [3.48, -11.16, 25.0], [0.1, -9.17, 7.02], [1.59, -8.31, 8.5], [-1.59, -8.3, 8.42], [3.18, -7.39, 9.43], [0.02, -7.37, 9.55], [-0.03, -9.25, 10.52], [1.62, -6.45, 10.51], [1.6, -6.47, 12.57], [0.0, -9.24, 12.57], [1.6, -6.47, 14.64], [0.0, -9.24, 14.64], [3.2, -5.54, 15.67], [1.6, -8.31, 15.67], [0.0, -7.39, 16.7], [3.2, -7.39, 16.7], [3.2, -7.39, 18.76], [0.0, -7.39, 18.76], [3.18, -7.35, 20.84], [-0.02, -7.41, 20.84], [0.03, -9.27, 21.79], [1.58, -6.52, 21.91], [1.59, -8.34, 22.85], [-1.59, -8.32, 23.15], [1.04, -9.85, 24.6], [-1.5, -6.4, 7.02], [-0.01, -5.54, 8.5], [-3.19, -5.53, 8.42], [1.58, -4.62, 9.43], [-1.58, -4.6, 9.55], [-1.63, -6.48, 10.52], [0.02, -3.68, 10.51], [0.0, -3.69, 12.57], [-1.6, -6.47, 12.57], [0.0, -3.69, 14.64], [-1.6, -6.47, 14.64], [1.6, -2.77, 15.67], [0.0, -5.54, 15.67], [-1.6, -4.62, 16.7], [1.6, -4.62, 16.7], [1.6, -4.62, 18.76], [-1.6, -4.62, 18.76], [1.67, -4.67, 20.82], [-1.63, -4.62, 20.79], [-1.59, -6.49, 21.87], [0.04, -3.74, 21.7], [-0.02, -5.51, 22.72], [1.57, -2.77, 22.7], [0.51, -4.89, 24.73], [-3.1, -3.63, 7.02], [-1.61, -2.77, 8.5], [3.21, -16.61, 8.42], [-0.02, -1.85, 9.43], [4.82, -15.68, 9.55], [-3.23, -3.71, 10.52], [6.42, -14.76, 10.51], [-1.6, -0.92, 12.57], [-3.2, -3.69, 12.57], [-1.6, -0.92, 14.64], [-3.2, -3.69, 14.64], [0.0, 0.0, 15.67], [-1.6, -2.77, 15.67], [-3.2, -1.85, 16.7], [0.0, -1.85, 16.7], [0.0, -1.85, 18.76], [-3.2, -1.85, 18.76], [-0.09, -1.79, 20.83], [4.77, -15.66, 20.9], [-3.2, -3.73, 21.74], [6.35, -14.79, 21.89], [-1.59, -2.85, 22.9], [0.0, -0.04, 23.01], [-3.02, -5.26, 24.83], [3.3, -14.71, 7.02], [4.79, -13.85, 8.5], [1.61, -13.84, 8.42], [6.38, -12.93, 9.43], [3.22, -12.91, 9.55], [3.17, -14.79, 10.52], [4.82, -11.99, 10.51], [4.8, -12.01, 12.57], [3.2, -14.78, 12.57], [4.8, -12.01, 14.64], [3.2, -14.78, 14.64], [6.4, -11.08, 15.67], [4.8, -13.85, 15.67], [3.2, -12.93, 16.7], [6.4, -12.93, 16.7], [6.4, -12.93, 18.76], [3.2, -12.93, 18.76], [6.4, -12.97, 20.92], [3.28, -13.0, 20.86], [3.14, -14.74, 21.95], [4.8, -11.94, 21.91], [4.79, -13.91, 23.27], [1.6, -13.82, 22.88], [1.45, -13.05, 25.09], [5.48, -12.01, 39.03], [-3.36, -2.2, 39.04], [3.07, -10.54, 38.52], [0.67, -11.95, 38.54], [3.41, -13.9, 37.66], [6.74, -14.14, 37.66], [5.36, -11.75, 36.09], [-3.21, -2.44, 36.09], [-0.09, -2.3, 36.11], [2.24, -11.89, 36.11], [5.07, -14.02, 36.07], [2.67, -15.41, 36.06], [6.74, -14.13, 34.45], [3.4, -13.91, 34.45], [-0.93, -3.63, 33.68], [-3.33, -5.01, 33.67], [-3.33, -2.22, 33.18], [5.48, -11.96, 33.18], [-0.52, -1.58, 31.72], [2.66, -12.61, 31.72], [5.07, -14.02, 31.22], [2.67, -15.41, 31.23], [-2.57, -3.46, 30.47], [4.71, -10.7, 30.53], [-0.57, -1.31, 28.84], [2.74, -12.89, 28.93], [5.75, -12.81, 28.79], [4.35, -15.22, 28.64], [-0.88, -3.55, 28.85], [-3.29, -4.97, 28.84], [4.7, -10.68, 27.43], [-2.49, -3.54, 27.29], [4.91, -14.04, 25.34], [0.02, -0.35, 24.97], [2.42, -14.99, 26.73], [-1.54, -2.81, 24.7], [1.49, -5.08, 39.03], [0.64, -9.12, 39.04], [-0.93, -3.62, 38.52], [-3.33, -5.02, 38.54], [-0.59, -6.98, 37.66], [2.75, -7.21, 37.66], [1.36, -4.82, 36.09], [0.79, -9.36, 36.09], [3.91, -9.22, 36.11], [-1.76, -4.96, 36.11], [1.07, -7.1, 36.07], [-1.33, -8.48, 36.06], [2.74, -7.21, 34.45], [-0.59, -6.98, 34.45], [3.07, -10.56, 33.68], [0.67, -11.94, 33.67], [0.67, -9.15, 33.18], [1.48, -5.04, 33.18], [3.48, -8.5, 31.72], [-1.34, -5.69, 31.72], [1.07, -7.09, 31.22], [-1.33, -8.48, 31.23], [1.36, -10.45, 30.49], [0.78, -3.74, 30.46], [3.31, -8.35, 28.83], [-1.17, -5.86, 28.98], [2.0, -5.77, 28.61], [0.17, -8.45, 28.69], [3.02, -10.62, 28.87], [0.67, -11.98, 28.89], [0.73, -3.68, 27.26], [1.43, -10.57, 27.28], [1.23, -7.42, 26.2], [-1.47, -8.46, 25.23], [-1.12, -5.88, 26.31], [3.82, -8.58, 25.74]], "largest_force_eV_per_A": 0.03}, "notes_on_the_results": {"warnings": ["The slab of AgScO₂ carries a field, by which its levels are put 0.60 eV lower at the interface than in its middle. The values are less sure for that.", "Alone, the slab of AgScO₂ has states deep in its gap, as a face that isn't fully reconstructed does. Its bare levels, the dipole and the work may therefore be far from a real surface's, and so may the line-up where the crystals hardly bond.", "The joined cell has rearranged, moving an atom of Ag in AgScO₂ by 4.4 Å and an atom of Al in Zr₅Al₃C by 2.5 Å, and another search could end elsewhere.", "Alone, the slab of AgScO₂ has rearranged, moving an atom of Ag by 1.8 Å. Its bare levels are that slab's, and the work is measured against it."]}, "run_times": ["structure search with the learned potential PET-MAD and D3 (192 atoms): 450 s on 16 vCPUs (AMD EPYC).", "r²SCAN+rVV10 potentials and edges of a bulk crystal in our DFT code (4 atoms): 5 s on 16 vCPUs (AMD EPYC).", "HSE06 band edges of a bulk crystal in our DFT code (4 atoms): 9 s on 16 vCPUs (AMD EPYC).", "r²SCAN+rVV10 relaxation of a slab in our DFT code, 3 runs (72 to 192 atoms): 142 to 1,832 s each on 16 vCPUs (AMD EPYC).", "r²SCAN+rVV10 single point of a slab in our DFT code, 3 runs (72 to 192 atoms): 47 to 1,186 s each on 16 vCPUs (AMD EPYC, Intel Xeon)."]}